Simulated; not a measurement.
{"material": "F-43m CdS(110) on F-43m CdTe(110)", "family": "junctions of semiconductors and insulators", "design": {"substrate": "CdTe", "film": "CdS F-43m", "fit": 1}, "method": "One abrupt interface between two stoichiometric slabs in vacuum, at 0 K, with the film strained to the substrate. Indices are on the axes of each space group's standard setting. Each crystal was relaxed beforehand in r²SCAN+rVV10 in VASP. The learned potential PET-MAD ranked its faces and endings, and with D3 chose the arrangement, and but for magnetic metals and some other magnets set the film's thinning and inner displacements and each slab's far face, which DFT holds as they are. r²SCAN+rVV10 in our DFT code (PAW, 480 eV, dipole correction) relaxed up to 6 Å on each side of the interface, and the same atoms of each slab alone, for up to three pairs of endings. The values are those of the pair with the highest work of separation less the cost of its two cuts, which is the potential's less what the bare slabs gain in DFT. Band edges are those of the unstrained bulk crystals in HSE06, plus any spin–orbit shift from r²SCAN in VASP, lined up by the atoms' potentials in each slab's middle, and followed to the interface along any field there.", "check_against_measurements": {"summary": "The valence offsets were compared with published measurements on 103 pairs, whatever face was measured, and the conduction offsets on 40, many of them derived from measured gaps. They were 0.91 and 0.93 eV off (root mean square). Half of the valence offsets were within 0.38 eV, but 19 missed by over 1 eV, and the worst by 3.9 eV. Sorted afterwards, those with a face that is said to be made neutral by a partly filled plane, or with a warning of a field, did no better than predicting no change, and those with a gap of over 6 eV were about 1.2 eV off. The work and the dipole are unchecked. About a fifth of the library was added after this comparison: most of its magnets, ordered alloys and semimetals, every crystal of over 24 atoms, and those with Pr, Nd or a noble gas.", "properties": {"valence offset": {"bar": "missed, with a mean error in a change of 0.92 eV, against a bar of 0.35 and 1.76 for predicting no change", "least_change_taken_as_resolved": "0.95 eV"}, "conduction offset": {"bar": "missed, with a mean error in a change of 0.70 eV, against a bar of 0.35 and 1.42 for predicting no change", "least_change_taken_as_resolved": "0.95 eV"}}}, "known_limit": "Our DFT code often warns that a k-mesh, which is shifted off Γ, lacks the crystal's symmetry. For 107 bulk crystals with that warning, the HSE06 gaps were within 0.1 eV of VASP's. Its effect on the slabs is untested.", "warnings": ["Nothing tests how far the two crystals would react in time, or whether this interface could be grown. Other faces, endings or oxygen contents can give very different values."], "substrate": {"formula": "CdTe", "space_group": "F-43m", "lattice_lengths_A": [6.527, 6.527, 6.527], "face": "(110)", "cells_in_the_ending": 1, "outer_planes_before_relaxing": "CdTe, CdTe at 2.3 Å", "on_the_relaxed_bare_face": "each element's outermost atom lies at a depth of 0.0 Å for Te and 0.8 Å for Cd", "hse06_gap_eV": 1.29, "r2scan_rvv10_gap_without_spin_orbit_coupling_eV": 1.17, "spin_orbit_coupling_included": true, "bare_ionisation_energy_eV": 5.45, "bare_electron_affinity_eV": 4.16}, "film": {"formula": "CdS", "space_group": "F-43m", "lattice_lengths_A": [5.862, 5.862, 5.862], "face": "(110)", "cells_in_the_ending": 1, "outer_planes_before_relaxing": "CdS, CdS at 2.1 Å", "on_the_relaxed_bare_face": "each element's outermost atom lies at a depth of 0.0 Å for S and 0.7 Å for Cd", "note": "The lattice lengths are the unstrained crystal's, and the bare levels the strained film's.", "hse06_gap_eV": 2.11, "r2scan_rvv10_gap_without_spin_orbit_coupling_eV": 1.5, "spin_orbit_coupling_included": true, "bare_ionisation_energy_eV": 6.65, "bare_electron_affinity_eV": 4.54}, "fit": "4 cells of CdS(110) on 3 of CdTe(110), with [1-10] along [1-1-2], in 90.4 Å² and 148 atoms; the film is strained by −3.6% and −3.6% in the plane and +4.0% along its normal", "values": {"valence_offset_eV": -0.72, "conduction_offset_eV": 0.1, "work_of_separation_J_per_m2": 0.27, "shortest_distance_across_A": 2.54, "interface_dipole_eV": 0.49, "alignment": "between types I and II, as the two conduction edges are nearly level"}, "standard_errors": {}, "definitions": {"valence_offset_eV": "The film's valence edge less the substrate's.", "conduction_offset_eV": "The film's conduction edge less the substrate's.", "work_of_separation_J_per_m2": "The energy to part the interface into two relaxed slabs, with the film still strained.", "shortest_distance_across_A": "The shortest distance between an atom of the substrate and one of the film.", "interface_dipole_eV": "How far joining raises the film's levels against the substrate's, from where a common vacuum level puts them."}, "search": ["the learned potential PET-MAD, with D3's dispersion, relaxed 32 placings, and has a work of separation of 0.28 J/m² for this one", "CdTe ends, before relaxing and in one cell of its face, in CdTe, CdTe at 2.3 Å", "CdS ends, before relaxing and in one cell of its face, in CdS, CdS at 2.1 Å"], "other_endings": [], "bonding": "shortest distance across 2.54 Å (S–Cd, the film's atom first); contacts within 1.17 times their covalent radii and 0.7 Å of both atoms' shortest: S–Cd 2.2 per nm² at 2.54–2.67 Å, Cd–Te 3.3 per nm² at 2.96–3.00 Å, Cd–Cd 1.1 per nm² at 3.25 Å", "structure": {"cell_A": [[4.615, 6.527, 0.0], [-9.23, 6.527, 0.0], [0.0, 0.0, 60.48]], "symbols": "Cd Te Cd Te Cd Te Cd Te Cd Te Cd Te Cd Te Cd Te Cd Te Cd Te Cd Te Cd Te Cd Te Cd Te Cd Te Cd Te Cd Te Cd Te Cd Te Cd Te Cd Te Cd Te Cd Te Cd Te Cd Te Cd Te Cd Te Cd Te Cd Te Cd Te Cd S Cd S Cd S Cd S Cd S Cd S Cd S Cd S Cd S Cd S Cd S Cd S Cd S Cd S Cd S Cd S Cd S Cd S Cd S Cd S Cd S Cd S Cd S Cd S Cd S Cd S Cd S Cd S Cd S Cd S Cd S Cd S Cd S Cd S Cd S Cd S Cd S Cd S Cd S Cd S Cd S Cd S Cd S Cd S", "substrate_atoms": 60, "positions_from_the_learned_potential_A": [[-2.31, 10.26, 8.53], [-4.62, 11.57, 7.72], [-4.62, 6.46, 10.14], [-2.31, 8.11, 10.27], [-2.31, 9.79, 12.53], [-4.62, 11.42, 12.53], [-4.62, 13.05, 14.84], [-2.31, 8.16, 14.84], [-2.31, 9.79, 17.15], [-4.62, 11.42, 17.15], [-4.62, 6.53, 19.45], [-2.31, 8.16, 19.45], [-2.31, 9.79, 21.76], [-4.62, 11.42, 21.76], [-4.62, 6.53, 24.07], [-2.31, 8.16, 24.07], [-2.44, 9.83, 26.4], [-4.66, 11.58, 26.55], [-4.68, 6.24, 28.73], [-2.3, 7.65, 28.11], [2.3, 3.73, 8.53], [-0.0, 5.04, 7.72], [-4.62, 12.99, 10.14], [-6.93, 8.11, 10.27], [2.31, 3.26, 12.53], [0.0, 4.9, 12.53], [0.0, 6.53, 14.84], [-6.92, 8.16, 14.84], [2.31, 3.26, 17.15], [0.0, 4.9, 17.15], [0.0, 0.0, 19.45], [-6.92, 8.16, 19.45], [-6.92, 9.79, 21.76], [0.0, 4.9, 21.76], [0.0, 0.0, 24.07], [-6.92, 8.16, 24.07], [-6.71, 9.64, 26.45], [0.2, 4.72, 26.24], [-0.22, 0.41, 28.73], [-6.77, 8.06, 28.78], [-2.31, 3.73, 8.53], [-4.62, 5.04, 7.72], [-0.0, 6.46, 10.14], [2.3, 8.11, 10.27], [-2.31, 3.26, 12.53], [-4.62, 4.9, 12.53], [-4.62, 6.53, 14.84], [2.31, 8.16, 14.84], [-2.31, 3.26, 17.15], [-4.62, 4.9, 17.15], [0.0, 6.53, 19.45], [2.31, 8.16, 19.45], [-2.31, 3.26, 21.76], [-4.62, 4.9, 21.76], [0.0, 6.53, 24.07], [2.31, 8.16, 24.07], [-2.32, 3.43, 26.29], [-4.74, 4.83, 26.32], [0.33, 6.91, 27.87], [-2.45, 2.16, 28.81], [-1.89, 7.14, 52.07], [-1.73, 9.48, 52.76], [-2.68, 10.14, 50.54], [-5.07, 9.39, 50.34], [-1.56, 6.91, 48.22], [-1.65, 9.42, 48.31], [-2.68, 10.14, 46.12], [-5.07, 9.38, 46.12], [-1.52, 6.88, 43.97], [-1.61, 9.38, 43.96], [-2.68, 10.14, 41.81], [-5.07, 9.38, 41.81], [-1.52, 6.88, 39.66], [-1.61, 9.38, 39.65], [-2.68, 10.14, 37.5], [-5.07, 9.38, 37.5], [-1.43, 6.92, 35.32], [-1.65, 9.41, 35.35], [-2.67, 10.22, 33.18], [-5.03, 9.3, 33.14], [-1.84, 7.46, 31.02], [-1.63, 9.9, 30.98], [2.73, 3.87, 52.07], [2.88, 6.21, 52.76], [1.93, 6.88, 50.54], [-0.46, 6.12, 50.34], [-6.18, 10.17, 48.22], [2.97, 6.15, 48.31], [1.94, 6.88, 46.12], [-0.46, 6.12, 46.12], [-6.14, 10.14, 43.97], [3.0, 6.12, 43.96], [1.94, 6.88, 41.81], [-0.46, 6.12, 41.81], [-6.14, 10.14, 39.66], [3.0, 6.12, 39.65], [1.94, 6.88, 37.5], [-0.46, 6.12, 37.5], [-6.08, 10.09, 35.3], [2.93, 6.08, 35.28], [2.01, 6.72, 32.97], [-0.49, 6.41, 33.01], [-6.37, 9.89, 31.08], [3.34, 5.86, 30.93], [-4.19, 3.87, 52.07], [-4.04, 6.21, 52.76], [-4.99, 6.88, 50.54], [-7.38, 6.12, 50.34], [-3.87, 3.64, 48.22], [-3.96, 6.15, 48.31], [-4.99, 6.88, 46.12], [-7.38, 6.12, 46.12], [-3.83, 3.61, 43.97], [-3.92, 6.12, 43.96], [-4.99, 6.88, 41.81], [-7.38, 6.12, 41.81], [-3.83, 3.61, 39.66], [-3.92, 6.12, 39.65], [-4.99, 6.88, 37.5], [-7.38, 6.12, 37.5], [-3.87, 3.57, 35.36], [-3.82, 6.08, 35.39], [-4.88, 6.79, 33.23], [-7.3, 6.19, 33.5], [-3.77, 3.41, 31.19], [-3.83, 5.95, 31.1], [0.42, 0.61, 52.07], [0.57, 2.95, 52.76], [-0.37, 3.62, 50.54], [-2.77, 2.86, 50.34], [-8.49, 6.91, 48.22], [0.66, 2.89, 48.31], [-0.37, 3.61, 46.12], [-2.76, 2.86, 46.12], [-8.45, 6.88, 43.97], [0.7, 2.86, 43.96], [-0.37, 3.61, 41.81], [-2.76, 2.86, 41.81], [-8.45, 6.88, 39.66], [0.7, 2.86, 39.65], [-0.37, 3.61, 37.5], [-2.76, 2.86, 37.5], [-8.6, 7.0, 35.51], [0.69, 2.97, 35.34], [-0.48, 3.93, 33.31], [-2.69, 2.71, 33.31], [-8.66, 7.32, 31.85], [0.37, 3.11, 31.14]], "relaxed_positions_A": [[-2.31, 10.26, 8.53], [-4.62, 11.57, 7.72], [-4.62, 6.46, 10.14], [-2.31, 8.11, 10.27], [-2.31, 9.79, 12.53], [-4.62, 11.42, 12.53], [-4.62, 13.05, 14.84], [-2.31, 8.16, 14.84], [-2.31, 9.79, 17.15], [-4.62, 11.42, 17.15], [-4.62, 6.53, 19.45], [-2.31, 8.16, 19.45], [-2.31, 9.79, 21.76], [-4.62, 11.42, 21.76], [-4.62, 6.53, 24.07], [-2.31, 8.16, 24.07], [-2.44, 9.83, 26.4], [-4.66, 11.58, 26.55], [-4.68, 6.24, 28.73], [-2.3, 7.65, 28.11], [2.3, 3.73, 8.53], [-0.0, 5.04, 7.72], [-4.62, 12.99, 10.14], [-6.93, 8.11, 10.27], [2.31, 3.26, 12.53], [0.0, 4.9, 12.53], [0.0, 6.53, 14.84], [-6.92, 8.16, 14.84], [2.31, 3.26, 17.15], [0.0, 4.9, 17.15], [0.0, 0.0, 19.45], [-6.92, 8.16, 19.45], [-6.92, 9.79, 21.76], [0.0, 4.9, 21.76], [0.0, 0.0, 24.07], [-6.92, 8.16, 24.07], [-6.71, 9.64, 26.45], [0.2, 4.72, 26.24], [-0.22, 0.41, 28.73], [-6.77, 8.06, 28.78], [-2.31, 3.73, 8.53], [-4.62, 5.04, 7.72], [-0.0, 6.46, 10.14], [2.3, 8.11, 10.27], [-2.31, 3.26, 12.53], [-4.62, 4.9, 12.53], [-4.62, 6.53, 14.84], [2.31, 8.16, 14.84], [-2.31, 3.26, 17.15], [-4.62, 4.9, 17.15], [0.0, 6.53, 19.45], [2.31, 8.16, 19.45], [-2.31, 3.26, 21.76], [-4.62, 4.9, 21.76], [0.0, 6.53, 24.07], [2.31, 8.16, 24.07], [-2.32, 3.43, 26.29], [-4.74, 4.83, 26.32], [0.33, 6.91, 27.87], [-2.45, 2.16, 28.81], [-1.89, 7.14, 52.07], [-1.73, 9.48, 52.76], [-2.68, 10.14, 50.54], [-5.07, 9.39, 50.34], [-1.56, 6.91, 48.22], [-1.65, 9.42, 48.31], [-2.68, 10.14, 46.12], [-5.07, 9.38, 46.12], [-1.52, 6.88, 43.97], [-1.61, 9.38, 43.96], [-2.68, 10.14, 41.81], [-5.07, 9.38, 41.81], [-1.52, 6.88, 39.66], [-1.61, 9.38, 39.65], [-2.68, 10.14, 37.5], [-5.07, 9.38, 37.5], [-1.43, 6.92, 35.32], [-1.65, 9.41, 35.35], [-2.67, 10.22, 33.18], [-5.03, 9.3, 33.14], [-1.84, 7.46, 31.02], [-1.63, 9.9, 30.98], [2.73, 3.87, 52.07], [2.88, 6.21, 52.76], [1.93, 6.88, 50.54], [-0.46, 6.12, 50.34], [-6.18, 10.17, 48.22], [2.97, 6.15, 48.31], [1.94, 6.88, 46.12], [-0.46, 6.12, 46.12], [-6.14, 10.14, 43.97], [3.0, 6.12, 43.96], [1.94, 6.88, 41.81], [-0.46, 6.12, 41.81], [-6.14, 10.14, 39.66], [3.0, 6.12, 39.65], [1.94, 6.88, 37.5], [-0.46, 6.12, 37.5], [-6.08, 10.09, 35.3], [2.93, 6.08, 35.28], [2.01, 6.72, 32.97], [-0.49, 6.41, 33.01], [-6.37, 9.89, 31.08], [3.34, 5.86, 30.93], [-4.19, 3.87, 52.07], [-4.04, 6.21, 52.76], [-4.99, 6.88, 50.54], [-7.38, 6.12, 50.34], [-3.87, 3.64, 48.22], [-3.96, 6.15, 48.31], [-4.99, 6.88, 46.12], [-7.38, 6.12, 46.12], [-3.83, 3.61, 43.97], [-3.92, 6.12, 43.96], [-4.99, 6.88, 41.81], [-7.38, 6.12, 41.81], [-3.83, 3.61, 39.66], [-3.92, 6.12, 39.65], [-4.99, 6.88, 37.5], [-7.38, 6.12, 37.5], [-3.87, 3.57, 35.36], [-3.82, 6.08, 35.39], [-4.88, 6.79, 33.23], [-7.3, 6.19, 33.5], [-3.77, 3.41, 31.19], [-3.83, 5.95, 31.1], [0.42, 0.61, 52.07], [0.57, 2.95, 52.76], [-0.37, 3.62, 50.54], [-2.77, 2.86, 50.34], [-8.49, 6.91, 48.22], [0.66, 2.89, 48.31], [-0.37, 3.61, 46.12], [-2.76, 2.86, 46.12], [-8.45, 6.88, 43.97], [0.7, 2.86, 43.96], [-0.37, 3.61, 41.81], [-2.76, 2.86, 41.81], [-8.45, 6.88, 39.66], [0.7, 2.86, 39.65], [-0.37, 3.61, 37.5], [-2.76, 2.86, 37.5], [-8.6, 7.0, 35.51], [0.69, 2.97, 35.34], [-0.48, 3.93, 33.31], [-2.69, 2.71, 33.31], [-8.66, 7.32, 31.85], [0.37, 3.11, 31.14]], "largest_force_eV_per_A": 0.078}, "run_times": ["structure search with the learned potential PET-MAD and D3 (148 atoms): 163 s on 16 vCPUs (Intel Xeon).", "r²SCAN+rVV10 potentials and edges of a bulk crystal in our DFT code, 2 runs (2 atoms): 4 to 13 s each on 16 vCPUs (AMD EPYC, Intel Xeon).", "HSE06 band edges of a bulk crystal in our DFT code, 2 runs (2 atoms): 7 to 9 s each on 16 vCPUs (AMD EPYC, Intel Xeon).", "r²SCAN+rVV10 relaxation of a slab in our DFT code, 3 runs (60 to 148 atoms): 39 to 204 s each on 16 vCPUs (AMD EPYC).", "r²SCAN+rVV10 single point of a slab in our DFT code, 3 runs (60 to 148 atoms): 66 to 459 s each on 16 vCPUs (AMD EPYC, Intel Xeon)."]}